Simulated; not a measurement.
{"formula": "Cs2NaScP2", "space_group": "Ibam", "property": "Bader charges", "method": {"name": "r²SCAN+rVV10, with Bader's analysis of the density", "program": "our DFT code", "known_error": "In our tests on over 100 crystals, our DFT code's and VASP's mean charges of an element differed by 0.01 e in the median, and by about 0.3 e at most, in perchlorates, where our DFT code's match a calculation with all the electrons."}, "notes": ["A Bader charge is not an oxidation state: in a salt it's usually smaller, and in an alloy it also counts how the atoms share the space.", "Our own script averages the atoms' charges, and gives any maximum of the density on a bond between two like atoms of a non-metal or metalloid to those atoms.", "The remaining notes are on the crystal's structure and ground state.", "The gap in r²SCAN+rVV10 is typically 20 to 30% too narrow, by our tests."], "values": {"mean_charges_e": {"Cs": 0.69, "Na": 0.8, "Sc": 1.66, "P": -1.92}, "mean_basin_volumes_Å3": {"Cs": 38.7, "Na": 9.9, "Sc": 12.2, "P": 42.4}}, "structure": {"cell": {"a": 6.864, "b": 15.968, "c": 6.73}, "sites": [["Cs", "8j", 0.2123, 0.182, 0], ["Na", "4a", 0, 0, 0.25], ["Sc", "4b", 0.5, 0, 0.25], ["P", "8j", 0.2094, 0.4147, 0]], "relaxed_in": "r²SCAN+rVV10", "starting_structure": "a guess, made by putting other elements into another crystal's structure, and relaxing or resizing it with learned potentials"}, "ground_state": {"method": "r²SCAN+rVV10", "program": "our DFT code", "energy_above_hull_meV_per_atom": 0, "magnetic_order": "none"}, "run_times": {"this_property": ["Our DFT code, r²SCAN+rVV10 single point with Bader charges (12 atoms, 120 k-points): 39 s on 4 vCPUs (Intel Xeon)."]}}